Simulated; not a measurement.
{"formula": "Ra(BF4)2", "space_group": "C2/m", "property": "orbital make-up of the electronic states", "method": {"name": "r²SCAN, with Löwdin's projections of the states", "program": "our DFT code", "known_error": "In our tests on 61 crystals, our DFT code and VASP agreed within 0.05 eV on a centre and 1 point on a share nine times in ten, but another choice of orbitals often changes a share by 10 to 60% of itself, and typically moves a centre by 0.1 eV, or by 0.3 for an early metal's d and 0.7 for a metal's p."}, "notes": ["Our DFT code projects the states on free atoms' orbitals, made orthogonal by Löwdin's method, and our own script averages over energy, so counts and shares are approximate.", "A shell's centre is the mean energy of the middle 80% of its filled states, over all its element's atoms, and its marks are the means around their 10% and 90% points. Its count includes its share of the bonds, so a formally empty shell has one too.", "What a shell has below the lowest energy that is counted, as in the 2s bands of N, O and F, is left out, so its count can be short.", "Energies are from the valence-band top, and states are counted down to −12 eV. A shell may have gaps between its marks, so its centre is a mean and needn't be a level. Weight in a distant band can pull a mark far out, and the centre too.", "The shares of the highest filled and the lowest empty state are means over any states that are degenerate with them. Those within 0.3 eV can differ, since a flatter band nearby can outweigh that state.", "The empty d shell of Ra is projected on for the shares, and not for the counts.", "The d shell of Ra is wide enough to take in part of the neighbours' states, so its weight in the filled states can be too high.", "The values leave out spin–orbit coupling.", "The remaining notes are on the crystal's structure and ground state.", "Nearly all the compounds of Ra from which the hull is built are copies of like elements' compounds, so a missing competing phase is likelier than usual.", "The gap of a halide in r²SCAN is typically 25 to 35% too narrow, by our tests."], "caution": "Some of these results are doubtful; see the notes after them.", "values": {"filled_shells": {"B 2p": {"electrons_per_atom": 0.8, "centre_eV": -4.08, "lower_mark_eV": -4.5, "upper_mark_eV": -3.3}, "F 2p": {"electrons_per_atom": 5.6, "centre_eV": -1.88, "lower_mark_eV": -4.9, "upper_mark_eV": -0.2}}, "shares_within_0.3_eV_of_the_valence_band_top_percent": {"F 2p": 99}, "shares_within_0.3_eV_of_the_conduction_band_bottom_percent": {"Ra 6d": 14, "F 2p": 2, "B 2p": 1, "the rest": 83}, "shares_of_the_highest_filled_state_percent": {"F 2p": 99, "the rest": 1}, "shares_of_the_lowest_empty_state_percent": {"Ra 6d": 10, "B 2p": 1, "F 2p": 1, "the rest": 89}}, "structure": {"cell": {"a": 12.761, "b": 5.112, "c": 4.805, "beta": 111.36}, "sites": [["Ra", "2a", 0, 0, 0], ["B", "4i", 0.3484, 0, 0.2822], ["F", "4i", 0.2321, 0, 0.1483], ["F", "4i", 0.3975, 0, 0.0603], ["F", "8j", 0.1144, 0.2748, 0.5436]], "relaxed_in": "r²SCAN", "starting_structure": "a guess, made by putting other elements into another crystal's structure, with its cell estimated from like compounds, by learned potentials and a fit to DFT's volumes"}, "ground_state": {"method": "r²SCAN", "program": "our DFT code", "energy_above_hull_meV_per_atom": 0, "magnetic_order": "none"}, "notes_on_the_results": {"notes": ["The rest of the states lies in shells that aren't named, such as most elements' outer s, or in no orbital, as between the atoms. At the conduction-band bottom it is so large that the named shells are a poor description. Most metals' empty p shells aren't projected on, so their neighbours' counts and shares take in part of that weight."]}, "run_times": {"this_property": ["Our DFT code, r²SCAN single point with density of states, 2 runs (11 atoms, 6×6×6 k-mesh, 1,872-point k-mesh for the density of states): 29 to 41 s each on 16 vCPUs (Intel Xeon).", "Of these, the runs added for the analysis of the shells (methods run: r²SCAN) used 7.7 vCPU-minutes.", "Of these, the runs added for the analysis of the band edges (methods run: r²SCAN) used 11 vCPU-minutes.", "A calculation may also rest on runs that weren't added for it."]}}